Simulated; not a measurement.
{"series": "Adsorption of the dimethylaminosilanes on 4H-SiC(0001), with one H on each top Si atom", "what_changes": "the number of amino groups", "about": "These values are gathered from the members' own records, and the series may have further members that aren't given here. A pair of members is compared in the methods that have both. The methods disagree on it if two put it in opposite orders, each by more than any stated margin, and it's otherwise too close to tell if one is within that margin. Signs are counted likewise. A percentage is null where the mean size is within the margin. Agreement between methods doesn't show that they're right.", "quantities": [{"quantity": "adsorption energy, in eV", "methods_and_checks": ["Plane-wave PAW DFT, with one adsorbate in a periodic slab's cell. A learned potential proposed the poses, r²SCAN+rVV10 relaxed the best, and the other functionals took its lowest structure, which they relaxed again on metals and left as it was elsewhere, so another form may be lower in them. Each value is for the lowest structure found in which the adsorbate stays whole, counted from the clean slab and the free adsorbate, and is negative for binding. A member that reacted in every start, or in effect in its lowest structure, is missing. Reactions weren't searched for and no barrier was calculated, so a member with no remark on a lower product may be only metastable too. Members can also differ in their cell, as each one's coverage shows, and unlike surfaces in their slab's thickness and in how fully they're ended."], "members": [{"member": "SiH4", "note": "1.0 per nm²; no bond to the surface; its class is unchecked against measurements", "r²SCAN+rVV10": -0.13, "rev-vdW-DF2": -0.14, "RPBE-D3": -0.15, "HSE06-D3": -0.21, "ωB97M-V": -0.17}, {"member": "SiH3(NMe2)", "note": "1.0 per nm²; no bond to the surface; its class is unchecked against measurements", "r²SCAN+rVV10": -0.33, "rev-vdW-DF2": -0.33, "RPBE-D3": -0.35, "HSE06-D3": -0.45, "ωB97M-V": -0.43}, {"member": "SiH(NMe2)3", "note": "1.0 per nm²; no bond to the surface; its class is unchecked against measurements", "r²SCAN+rVV10": -0.46, "rev-vdW-DF2": -0.46, "RPBE-D3": -0.5, "HSE06-D3": -0.65, "ωB97M-V": -0.6}], "agreement": {"margin": 0.05, "all methods": {"on_each_member's_sign": {"agree": 3, "disagree": 0}, "on_each_pair's_order": {"agree": 3, "disagree": 0}}, "rev-vdW-DF2 against r²SCAN+rVV10": {"on_each_member's_sign": {"agree": 3, "disagree": 0}, "on_each_pair's_order": {"agree": 3, "disagree": 0}, "mean_difference": -0.00333, "mean_absolute_difference_as_percent_of_the_mean_size": 1.1, "mean_absolute_difference_in_changes_between_members_as_percent_of_their_mean_size": 3.0}, "RPBE-D3 against r²SCAN+rVV10": {"on_each_member's_sign": {"agree": 3, "disagree": 0}, "on_each_pair's_order": {"agree": 3, "disagree": 0}, "mean_difference": -0.0267, "mean_absolute_difference_as_percent_of_the_mean_size": 8.7, "mean_absolute_difference_in_changes_between_members_as_percent_of_their_mean_size": 6.1}, "HSE06-D3 against r²SCAN+rVV10": {"on_each_member's_sign": {"agree": 3, "disagree": 0}, "on_each_pair's_order": {"agree": 3, "disagree": 0}, "mean_difference": -0.13, "mean_absolute_difference_as_percent_of_the_mean_size": 42.4, "mean_absolute_difference_in_changes_between_members_as_percent_of_their_mean_size": 33.3}, "ωB97M-V against r²SCAN+rVV10": {"on_each_member's_sign": {"agree": 3, "disagree": 0}, "on_each_pair's_order": {"agree": 3, "disagree": 0}, "mean_difference": -0.0933, "mean_absolute_difference_as_percent_of_the_mean_size": 30.4, "mean_absolute_difference_in_changes_between_members_as_percent_of_their_mean_size": 30.3}}}]}